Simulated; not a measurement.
{"material": "P-4m2 InGaAs₂(001) [zincblende (100)] on C2/m BiS₂(10-1)", "family": "junctions of semiconductors and insulators", "design": {"substrate": "BiS2", "film": "InGaAs2", "fit": 1}, "method": "One abrupt interface between two stoichiometric slabs in vacuum, at 0 K, with the film strained to the substrate. Indices are on the axes of each space group's standard setting. Each crystal was relaxed beforehand in r²SCAN+rVV10 in VASP. The learned potential PET-MAD ranked its faces and endings, and with D3 chose the arrangement, and but for magnetic metals and some other magnets set the film's thinning and inner displacements and each slab's far face, which DFT holds as they are. r²SCAN+rVV10 in our DFT code (PAW, 480 eV, dipole correction) relaxed up to 6 Å on each side of the interface, and the same atoms of each slab alone, for up to three pairs of endings. The values are those of the pair with the highest work of separation less the cost of its two cuts, which is the potential's less what the bare slabs gain in DFT. That pair's bare substrate is then looked up in a table, made once beforehand, of the slabs that this library's calculations relaxed for the same cut of that face. The lowest in the same cell and on the same k-mesh is taken, unless one on another mesh, or in a smaller cell that tiles this one, is clearly lower. Any with more paired anions is passed over. The table's slab is run as it stands, in this cell and on this k-mesh, and here it's 0.26 J/m² lower than the search's own. So the work of separation, the substrate's bare levels and the dipole are that slab's. The bare film is the search's own, and may not be its lowest. The field that carries the joined cell's band edges to the interface is still fitted with the search's own slab. Band edges are those of the unstrained bulk crystals in HSE06, plus any spin–orbit shift, lined up by the atoms' potentials in each slab's middle, and followed to the interface along any field there. The spin–orbit shifts of BiS₂ are HSE06's own, on that build. They're how far the whole zone's edges move, against the mean potential, when the coupling is turned on. The spin–orbit shifts of InGaAs₂ are from r²SCAN in VASP. A bare slab's levels follow its field only until a band edge reaches the Fermi level, but the dipole follows it all the way, as the joined cell's levels do.", "check_against_measurements": {"summary": "The valence offsets were compared with published measurements on 103 pairs, whatever face was measured, and the conduction offsets on 40, many of them derived from measured gaps. They were 0.91 and 0.93 eV off (root mean square). Half of the valence offsets were within 0.38 eV, but 19 missed by over 1 eV, and the worst by 3.9 eV. Sorted afterwards, those with a face that is said to be made neutral by a partly filled plane, or with a warning of a field, did no better than predicting no change, and those with a gap of over 6 eV were about 1.2 eV off. The work and the dipole are unchecked. About a fifth of the library was added after this comparison: most of its magnets, ordered alloys and semimetals, every crystal of over 24 atoms, and those with Pr, Nd or a noble gas.", "properties": {"valence offset": {"bar": "missed, with a mean error in a change of 0.92 eV, against a bar of 0.35 and 1.76 for predicting no change", "least_change_taken_as_resolved": "0.95 eV"}, "conduction offset": {"bar": "missed, with a mean error in a change of 0.70 eV, against a bar of 0.35 and 1.42 for predicting no change", "least_change_taken_as_resolved": "0.95 eV"}}}, "known_limit": "Our DFT code often warns that a k-mesh, which is shifted off Γ, lacks the crystal's symmetry. For 107 bulk crystals with that warning, the HSE06 gaps were within 0.1 eV of VASP's. Its effect on the slabs is untested.", "warnings": ["Under this face, InGaAs₂'s ordered cell has planes with unlike shares of In and Ga, where a random alloy's are alike. So its bare levels and the values belong to this ordering and ending, and needn't be the alloy's.", "InGaAs₂ is a small ordered cell, which stands for a crystal whose mixed atoms are usually disordered. Its gap and band edges may differ from a random one's by a few tenths of an eV.", "Nothing tests how far the two crystals would react in time, or whether this interface could be grown. Other faces, endings or oxygen contents can give very different values."], "caution": "Some of these results are doubtful; see the notes after them.", "substrate": {"formula": "BiS2", "space_group": "C2/m", "lattice_lengths_A": [15.838, 4.023, 11.448], "face": "(10-1)", "cells_in_the_ending": 1, "outer_planes_before_relaxing": "Bi, S at 0.4 Å, S at 0.9 Å, BiS at 1.4 Å", "on_the_relaxed_bare_face": "each element's outermost atom lies at a depth of 0.0 Å for S and 0.8 Å for Bi", "hse06_gap_eV": 1.23, "r2scan_rvv10_gap_without_spin_orbit_coupling_eV": 1.36, "spin_orbit_coupling_included": true, "bare_ionisation_energy_eV": 6.05, "bare_electron_affinity_eV": 4.83}, "film": {"formula": "InGaAs2", "space_group": "P-4m2", "lattice_lengths_A": [4.129, 4.129, 5.929], "face": "(001)", "cells_in_the_ending": 2, "outer_planes_before_relaxing": "Ga, As₂ at 1.4 Å, In₂ at 3.0 Å", "on_the_relaxed_bare_face": "each element's outermost atom lies at a depth of 0.0 Å for Ga, 0.0 Å for As and 1.8 Å for In", "note": "The lattice lengths are the unstrained crystal's, and the bare levels the strained film's.", "hse06_gap_eV": 0.56, "r2scan_rvv10_gap_without_spin_orbit_coupling_eV": 0.33, "spin_orbit_coupling_included": true, "bare_ionisation_energy_eV": 4.81, "bare_electron_affinity_eV": 4.25}, "fit": "6 cells of InGaAs₂(001) on 2 of BiS₂(10-1), with [100] along [010], in 102.3 Å² and 192 atoms; the film is strained by +2.7% and −2.5% in the plane and +0.0% along its normal", "values": {"valence_offset_eV": 0.77, "conduction_offset_eV": 0.1, "work_of_separation_J_per_m2": 0.69, "shortest_distance_across_A": 2.33, "interface_dipole_eV": -0.39, "alignment": "between types I and II, as the two conduction edges are nearly level"}, "standard_errors": {}, "definitions": {"valence_offset_eV": "The film's valence edge less the substrate's.", "conduction_offset_eV": "The film's conduction edge less the substrate's.", "work_of_separation_J_per_m2": "The energy to part the interface into two relaxed slabs, with the film still strained.", "shortest_distance_across_A": "The shortest distance between an atom of the substrate and one of the film.", "interface_dipole_eV": "How far joining raises the film's levels against the substrate's, from where a common vacuum level puts them."}, "search": ["the learned potential PET-MAD, with D3's dispersion, relaxed 32 placings of 2 pairs of endings, and has a work of separation of 0.97 J/m² for this one, against its own bare slabs", "BiS₂ ends, before relaxing and in one cell of its face, in Bi, S at 0.4 Å, S at 0.9 Å, BiS at 1.4 Å", "InGaAs₂(001) is made neutral by a partly filled outer plane, and ends, before relaxing and in 2 cells of its face, in Ga, As₂ at 1.4 Å, In₂ at 3.0 Å", "InGaAs₂'s indices are on its ordered cell's axes, and its (001) is the (100) face of its parent zincblende"], "other_endings": ["with InGaAs₂ ending in In, As₂ at 1.6 Å, Ga₂ at 3.0 Å, the search's own cells rank 0.06 J/m² behind in the same DFT, and that pair was taken no further"], "bonding": "shortest distance across 2.33 Å (Ga–S, the film's atom first); contacts within 1.17 times their covalent radii and 0.7 Å of both atoms' shortest: Ga–S 5.9 per nm² at 2.33–2.53 Å, As–Bi 5.9 per nm² at 2.76–3.02 Å", "structure": {"cell_A": [[-8.047, 0.0, 0.0], [-4.023, -12.718, 0.0], [0.0, 0.0, 60.48]], "symbols": "Bi S S Bi S S S S Bi S S Bi Bi S S Bi S S S S Bi S S Bi Bi S S Bi S S S S Bi S S Bi Bi S S Bi S S S S Bi S S Bi Bi S S Bi S S S S Bi S S Bi Bi S S Bi S S S S Bi S S Bi Bi S S Bi S S S S Bi S S Bi Bi S S Bi S S S S Bi S S Bi Ga As As In In As As Ga Ga As As In In As As Ga Ga As As In In As As Ga Ga As As In In As As Ga Ga As As In In As As Ga Ga As As In In As As Ga Ga As As In In As As Ga Ga As As In In As As Ga Ga As As In In As As Ga Ga As As In In As As Ga Ga As As In In As As Ga Ga As As In In As As Ga", "substrate_atoms": 96, "positions_from_the_learned_potential_A": [[-8.03, -11.44, 8.11], [-8.07, -7.67, 7.93], [-8.06, -1.04, 8.68], [-6.07, -6.65, 9.31], [-8.05, -4.45, 9.3], [-6.02, -11.15, 9.91], [-6.04, -9.33, 10.83], [-4.02, -3.64, 11.2], [-6.03, -1.57, 11.27], [-4.02, -6.88, 11.87], [-4.02, -12.57, 12.34], [-8.05, -9.32, 12.87], [-6.04, -5.7, 13.44], [-6.04, -2.41, 13.83], [-6.04, -8.14, 14.38], [-8.05, -0.75, 14.8], [-6.04, -11.37, 14.93], [-8.05, -5.62, 15.45], [-8.05, -3.79, 16.38], [-6.04, -10.76, 16.91], [-4.02, -8.66, 17.04], [-6.04, -1.28, 17.46], [-6.04, -7.01, 18.01], [-6.04, -3.72, 18.4], [-8.05, -0.16, 19.1], [-8.05, -9.6, 19.49], [-8.05, -2.6, 20.04], [-6.04, -7.94, 20.46], [-8.05, -5.84, 20.59], [-6.04, -0.09, 21.12], [-6.04, -10.98, 22.05], [-4.02, -5.23, 22.57], [-6.04, -3.13, 22.7], [-4.02, -8.46, 23.12], [-4.02, -1.47, 23.67], [-8.05, -10.91, 24.06], [-6.04, -7.37, 24.69], [-6.01, -4.05, 25.14], [-6.06, -9.81, 25.69], [-8.05, -2.45, 26.12], [-6.14, -0.3, 26.6], [-8.05, -7.25, 26.6], [-4.03, -5.53, 27.43], [-5.79, -12.35, 28.58], [-4.03, -9.94, 28.68], [-5.83, -3.01, 28.85], [-6.29, -8.46, 29.26], [-6.03, -5.52, 29.31], [-4.01, -11.44, 8.11], [-4.04, -7.67, 7.93], [-4.04, -1.04, 8.68], [-10.09, -6.65, 9.31], [-4.03, -4.45, 9.3], [-10.04, -11.15, 9.91], [-10.06, -9.33, 10.83], [-8.04, -3.64, 11.2], [-2.01, -1.57, 11.27], [-8.05, -6.88, 11.87], [-8.05, -12.57, 12.34], [-4.02, -9.32, 12.87], [-2.01, -5.7, 13.44], [-2.01, -2.41, 13.83], [-10.06, -8.14, 14.38], [-4.02, -0.75, 14.8], [-10.06, -11.37, 14.93], [-4.02, -5.62, 15.45], [-4.02, -3.79, 16.38], [-10.06, -10.76, 16.91], [-8.05, -8.66, 17.04], [-2.01, -1.28, 17.46], [-10.06, -7.01, 18.01], [-2.01, -3.72, 18.4], [-4.02, -0.16, 19.1], [-4.02, -9.6, 19.49], [-4.02, -2.6, 20.04], [-10.06, -7.94, 20.46], [-4.02, -5.84, 20.59], [-2.01, -0.09, 21.12], [-10.06, -10.98, 22.05], [-8.05, -5.23, 22.57], [-2.01, -3.13, 22.7], [-8.05, -8.46, 23.12], [-8.05, -1.47, 23.67], [-4.02, -10.91, 24.06], [-10.06, -7.37, 24.69], [-2.05, -4.04, 25.15], [-10.04, -9.81, 25.69], [-4.03, -2.41, 26.22], [-1.92, -0.31, 26.61], [-4.02, -7.42, 26.66], [-8.05, -5.38, 27.44], [-10.3, -12.35, 28.58], [-8.06, -10.39, 28.62], [-2.22, -3.0, 28.85], [-9.81, -8.46, 29.26], [-2.03, -5.52, 29.31], [-8.05, -3.82, 52.55], [-6.32, -8.06, 52.48], [-5.76, -3.82, 52.48], [-2.02, -5.94, 50.84], [-6.04, -5.94, 50.84], [-8.05, -5.94, 49.18], [-4.03, -5.94, 49.18], [-8.05, -3.82, 47.87], [-4.03, -3.82, 47.87], [-6.04, -8.06, 46.46], [-6.04, -3.82, 46.46], [-2.02, -5.94, 44.91], [-6.04, -5.94, 44.91], [-8.05, -5.94, 43.26], [-4.03, -5.94, 43.26], [-8.05, -3.82, 41.94], [-4.03, -3.82, 41.94], [-6.04, -8.06, 40.54], [-6.04, -3.82, 40.54], [-2.02, -5.94, 38.99], [-6.04, -5.94, 38.99], [-8.05, -5.94, 37.34], [-4.03, -5.94, 37.34], [-8.05, -3.82, 36.01], [-4.03, -3.82, 36.01], [-6.0, -8.11, 34.52], [-6.04, -3.75, 34.65], [-2.09, -5.86, 33.16], [-5.97, -5.86, 33.16], [-8.05, -5.86, 31.52], [-4.03, -5.21, 31.44], [-4.03, -2.87, 30.29], [-4.03, -8.06, 52.55], [-10.34, -12.29, 52.48], [-9.78, -8.06, 52.48], [-6.04, -10.18, 50.84], [-10.07, -10.18, 50.84], [-4.03, -10.18, 49.18], [-8.06, -10.18, 49.18], [-4.03, -8.06, 47.87], [-8.05, -8.06, 47.87], [-10.06, -12.3, 46.46], [-10.06, -8.06, 46.46], [-6.04, -10.18, 44.91], [-10.07, -10.18, 44.91], [-4.03, -10.18, 43.26], [-8.05, -10.18, 43.26], [-4.03, -8.06, 41.94], [-8.05, -8.06, 41.94], [-10.06, -12.3, 40.54], [-10.06, -8.06, 40.54], [-6.04, -10.18, 38.99], [-10.07, -10.18, 38.99], [-4.03, -10.18, 37.34], [-8.05, -10.18, 37.34], [-4.03, -8.06, 36.01], [-8.05, -8.06, 36.01], [-10.09, -12.34, 34.65], [-10.1, -8.11, 34.53], [-5.96, -10.32, 33.0], [-10.15, -10.32, 33.01], [-4.03, -10.87, 31.27], [-8.06, -10.54, 31.47], [-8.06, -8.19, 30.95], [-8.05, -12.3, 52.55], [-2.3, -3.82, 52.48], [-5.76, -12.3, 52.48], [-6.04, -1.7, 50.84], [-2.02, -1.7, 50.84], [-4.03, -1.7, 49.18], [-8.06, -1.7, 49.18], [-8.05, -12.3, 47.87], [-4.03, -12.3, 47.87], [-2.02, -3.82, 46.46], [-6.04, -12.3, 46.46], [-6.04, -1.7, 44.91], [-2.02, -1.7, 44.91], [-4.03, -1.7, 43.26], [-8.05, -1.7, 43.26], [-8.05, -12.3, 41.94], [-4.03, -12.3, 41.94], [-2.02, -3.82, 40.54], [-6.04, -12.3, 40.54], [-6.04, -1.7, 38.99], [-2.02, -1.7, 38.99], [-4.03, -1.7, 37.34], [-8.05, -1.7, 37.34], [-8.05, -12.3, 36.01], [-4.03, -12.3, 36.01], [-2.02, -3.75, 34.65], [-6.01, -12.33, 34.66], [-6.06, -1.67, 33.0], [-2.0, -1.67, 33.0], [-4.03, -0.9, 31.58], [-8.05, -2.39, 31.45], [-8.05, -0.38, 30.18]], "relaxed_positions_A": [[-8.03, -11.44, 8.11], [-8.07, -7.67, 7.93], [-8.06, -1.04, 8.68], [-6.07, -6.65, 9.31], [-8.05, -4.45, 9.3], [-6.02, -11.15, 9.91], [-6.04, -9.33, 10.83], [-4.02, -3.64, 11.2], [-6.03, -1.57, 11.27], [-4.02, -6.88, 11.87], [-4.02, -12.57, 12.34], [-8.05, -9.32, 12.87], [-6.04, -5.7, 13.44], [-6.04, -2.41, 13.83], [-6.04, -8.14, 14.38], [-8.05, -0.75, 14.8], [-6.04, -11.37, 14.93], [-8.05, -5.62, 15.45], [-8.05, -3.79, 16.38], [-6.04, -10.76, 16.91], [-4.02, -8.66, 17.04], [-6.04, -1.28, 17.46], [-6.04, -7.01, 18.01], [-6.04, -3.72, 18.4], [-8.05, -0.16, 19.1], [-8.05, -9.6, 19.49], [-8.05, -2.6, 20.04], [-6.04, -7.94, 20.46], [-8.05, -5.84, 20.59], [-6.04, -0.09, 21.12], [-6.04, -10.98, 22.05], [-4.02, -5.23, 22.57], [-6.04, -3.13, 22.7], [-4.02, -8.46, 23.12], [-4.02, -1.47, 23.67], [-8.05, -10.91, 24.06], [-6.04, -7.36, 24.68], [-6.02, -4.03, 25.16], [-6.06, -9.8, 25.69], [-8.05, -2.44, 26.13], [-6.12, -0.29, 26.6], [-8.05, -7.24, 26.59], [-4.03, -5.53, 27.41], [-5.81, -12.35, 28.59], [-4.03, -9.97, 28.65], [-5.83, -3.01, 28.82], [-6.29, -8.46, 29.21], [-6.01, -5.54, 29.29], [-4.01, -11.44, 8.11], [-4.04, -7.67, 7.93], [-4.04, -1.04, 8.68], [-10.09, -6.65, 9.31], [-4.03, -4.45, 9.3], [-10.04, -11.15, 9.91], [-10.06, -9.33, 10.83], [-8.04, -3.64, 11.2], [-2.01, -1.57, 11.27], [-8.05, -6.88, 11.87], [-8.05, -12.57, 12.34], [-4.02, -9.32, 12.87], [-2.01, -5.7, 13.44], [-2.01, -2.41, 13.83], [-10.06, -8.14, 14.38], [-4.02, -0.75, 14.8], [-10.06, -11.37, 14.93], [-4.02, -5.62, 15.45], [-4.02, -3.79, 16.38], [-10.06, -10.76, 16.91], [-8.05, -8.66, 17.04], [-2.01, -1.28, 17.46], [-10.06, -7.01, 18.01], [-2.01, -3.72, 18.4], [-4.02, -0.16, 19.1], [-4.02, -9.6, 19.49], [-4.02, -2.6, 20.04], [-10.06, -7.94, 20.46], [-4.02, -5.84, 20.59], [-2.01, -0.09, 21.12], [-10.06, -10.98, 22.05], [-8.05, -5.23, 22.57], [-2.01, -3.13, 22.7], [-8.05, -8.46, 23.12], [-8.05, -1.47, 23.67], [-4.02, -10.91, 24.06], [-10.05, -7.36, 24.68], [-2.03, -4.03, 25.16], [-10.04, -9.8, 25.69], [-4.02, -2.41, 26.26], [-1.93, -0.29, 26.61], [-4.02, -7.43, 26.63], [-8.05, -5.37, 27.43], [-10.3, -12.35, 28.58], [-8.05, -10.38, 28.6], [-2.22, -3.01, 28.83], [-9.82, -8.46, 29.22], [-2.05, -5.54, 29.29], [-8.05, -3.82, 52.56], [-6.32, -8.06, 52.49], [-5.76, -3.82, 52.5], [-2.02, -5.94, 50.86], [-6.04, -5.94, 50.86], [-8.05, -5.94, 49.19], [-4.03, -5.94, 49.19], [-8.05, -3.83, 47.88], [-4.03, -3.83, 47.88], [-6.04, -8.06, 46.48], [-6.04, -3.82, 46.48], [-2.02, -5.94, 44.93], [-6.04, -5.94, 44.93], [-8.05, -5.94, 43.28], [-4.03, -5.94, 43.28], [-8.05, -3.83, 41.95], [-4.03, -3.83, 41.95], [-6.04, -8.06, 40.55], [-6.04, -3.82, 40.55], [-2.02, -5.94, 39.0], [-6.04, -5.94, 39.0], [-8.05, -5.94, 37.35], [-4.03, -5.94, 37.35], [-8.05, -3.83, 36.02], [-4.03, -3.83, 36.02], [-6.01, -8.12, 34.53], [-6.03, -3.75, 34.66], [-2.08, -5.86, 33.16], [-5.98, -5.86, 33.16], [-8.05, -5.82, 31.51], [-4.03, -5.2, 31.45], [-4.03, -2.87, 30.29], [-4.03, -8.06, 52.56], [-10.34, -12.3, 52.49], [-9.78, -8.06, 52.5], [-6.04, -10.18, 50.86], [-10.06, -10.18, 50.86], [-4.03, -10.18, 49.19], [-8.05, -10.18, 49.19], [-4.03, -8.06, 47.88], [-8.05, -8.06, 47.88], [-10.06, -12.3, 46.48], [-10.06, -8.06, 46.48], [-6.04, -10.18, 44.93], [-10.06, -10.18, 44.93], [-4.03, -10.18, 43.28], [-8.05, -10.18, 43.28], [-4.03, -8.06, 41.95], [-8.05, -8.06, 41.95], [-10.06, -12.3, 40.55], [-10.06, -8.06, 40.55], [-6.04, -10.18, 39.0], [-10.06, -10.18, 39.0], [-4.03, -10.18, 37.35], [-8.05, -10.18, 37.35], [-4.03, -8.06, 36.02], [-8.05, -8.06, 36.02], [-10.09, -12.36, 34.66], [-10.1, -8.12, 34.53], [-5.96, -10.34, 33.02], [-10.14, -10.34, 33.02], [-4.03, -10.84, 31.26], [-8.05, -10.47, 31.48], [-8.05, -8.15, 30.91], [-8.05, -12.3, 52.56], [-2.29, -3.82, 52.49], [-5.76, -12.3, 52.5], [-6.04, -1.7, 50.86], [-2.02, -1.7, 50.86], [-4.03, -1.71, 49.19], [-8.05, -1.7, 49.19], [-8.05, -12.3, 47.88], [-4.03, -12.3, 47.88], [-2.02, -3.82, 46.48], [-6.04, -12.3, 46.48], [-6.04, -1.7, 44.93], [-2.02, -1.7, 44.93], [-4.03, -1.7, 43.28], [-8.05, -1.7, 43.28], [-8.05, -12.3, 41.95], [-4.03, -12.3, 41.95], [-2.02, -3.82, 40.55], [-6.04, -12.3, 40.55], [-6.04, -1.7, 39.0], [-2.02, -1.7, 39.0], [-4.03, -1.7, 37.35], [-8.05, -1.7, 37.35], [-8.05, -12.3, 36.02], [-4.03, -12.3, 36.02], [-2.02, -3.75, 34.66], [-6.01, -12.36, 34.66], [-6.07, -1.68, 32.99], [-1.99, -1.68, 32.99], [-4.03, -0.91, 31.57], [-8.05, -2.41, 31.43], [-8.05, -0.38, 30.22]], "largest_force_eV_per_A": 0.029}, "notes_on_the_results": {"warnings": ["InGaAs₂'s bare levels, and so the dipole, are those of its partly filled plane, and may be far from a real surface's. So may the line-up, where the crystals hardly bond.", "Alone, the slab of BiS₂ has rearranged, moving an atom of Bi by 3.7 Å. Its bare levels are that slab's, and the work is measured against it.", "Alone, the slab of InGaAs₂ has rearranged, moving an atom of Ga by 1.2 Å. Its bare levels are that slab's, and the work is measured against it.", "The method joins the film to the table's slab again only where under 0.5 J/m² of work is left, so this joined cell is the search's own, and may not be the lowest. A lower one would have a higher work, and could have another line-up and dipole.", "The comparison with measurements had each search's own bare slabs and joined cell, so it doesn't test a work that is found this way.", "The comparison with measurements had no search of the whole zone, and took every spin–orbit shift from r²SCAN, so it doesn't test how the edges of BiS₂ are found here."]}, "run_times": ["structure search with the learned potential PET-MAD and D3 (192 atoms): 835 s on 16 vCPUs (AMD EPYC).", "r²SCAN+rVV10 potentials and edges of a bulk crystal in our DFT code, 2 runs (4 to 12 atoms): 6 to 11 s each on 16 vCPUs (AMD EPYC, Intel Xeon).", "HSE06 band edges of a bulk crystal in our DFT code, 2 runs (4 to 12 atoms): 7 to 14 s each on 16 vCPUs (AMD EPYC).", "r²SCAN+rVV10 relaxation of a slab in our DFT code, 5 runs (96 to 192 atoms): 91 to 891 s each on 16 vCPUs (AMD EPYC, Intel Xeon).", "r²SCAN+rVV10 single point of a slab in our DFT code, 5 runs (96 to 192 atoms): 76 to 450 s each on 16 vCPUs (AMD EPYC, Intel Xeon).", "r²SCAN+rVV10 single point of the table's slab in our DFT code (96 atoms): 209 s on 16 vCPUs (Intel Xeon).", "HSE06 band edges of BiS₂, at listed points and over the zone, in our DFT code (12 atoms): 21 s on 16 vCPUs (AMD EPYC).", "HSE06 band edges of BiS₂ over the zone, without and with spin–orbit coupling, each started from r²SCAN, in our DFT code (12 atoms): 259 s on 16 vCPUs (Intel Xeon).", "HSE06 band edges of InGaAs₂, at listed points and over the zone, in our DFT code (4 atoms): 11 s on 16 vCPUs (Intel Xeon)."]}